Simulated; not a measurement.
{"formula": "SnNbF7", "space_group": "P2_1/m", "property": "quasiparticle band gap", "method": {"name": "G₀W₀ from r²SCAN, without phonons or spin–orbit coupling, but for the values that name the coupling", "program": "dft", "known_error": "We have no test on such halides, and in our tests on 47 oxides of early transition metals G₀W₀ from r²SCAN was 0.3 eV wider than the measured band gaps on average, and 1.2 above the edges of absorption."}, "notes": ["For the gap with spin–orbit coupling, each band edge is moved as the coupling moves it in r²SCAN.", "Excitons absorb light below this gap: in our calculations on halides by 0.1 eV in a network with a narrow gap, as in PbI₂, and by 0.5 to 2.3 eV where the gap is wide or the complexes are separate, as in NaCl, LiF and Cs₂TiBr₆.", "The DFT code gives the quasiparticle levels, and our own scripts extrapolate them in plane waves and k-points and interpolate them onto a denser mesh of k-points.", "Coordinates of k are in the reciprocal axes of the conventional cell."], "values": {"band_gap_eV": 6.05, "gap_type": "indirect", "valence_top_at": "near k = (0.14, 0, −0.33)", "conduction_bottom_at": "zone-boundary point k = (0.5, 0, −0.5)", "least_direct_gap_eV": 6.12, "least_direct_gap_at": "zone-boundary point k = (0.5, 0, −0.5)", "numerical_error_eV": 0.06, "quasiparticle_weight_at_valence_top": 0.8, "quasiparticle_weight_at_conduction_bottom": 0.79, "gap_between_the_same_states_in_r²SCAN_eV": 3.52, "gap_between_the_same_states_with_bare_exchange_eV": 12.7, "band_gap_with_spin_orbit_eV": 6.03, "least_direct_gap_with_spin_orbit_eV": 6.11}, "structure": {"cell": {"a": 4.877, "b": 7.264, "c": 6.731, "beta": 93.69}, "sites": [["Sn", "2e", 0.0503, 0.25, 0.1698], ["Nb", "2e", 0.5428, 0.25, 0.7015], ["F", "2e", 0.3773, 0.25, 0.4175], ["F", "2e", 0.404, 0.25, 0.9849], ["F", "2e", 0.8494, 0.25, 0.5447], ["F", "4f", 0.2014, 0.571, 0.1486], ["F", "4f", 0.3193, 0.0399, 0.6942]], "relaxed_in": "r²SCAN+rVV10", "starting_structure": "a guess, made by putting other elements into another crystal's structure, and relaxing or resizing it with learned potentials"}, "ground_state": {"method": "r²SCAN+rVV10", "program": "dft", "energy_above_hull_meV_per_atom": 0, "band_gap_eV": 3.51, "band_gap_with_spin_orbit_eV": 3.5, "magnetic_order": "none"}, "notes_on_the_results": {"notes": ["G₀W₀ starts from r²SCAN without rVV10, whose gap on this structure is 3.51 eV.", "On 32 k-points, with the screening and the empty bands cut off at 100 eV, G₀W₀'s gap is an unconverged 6.11 eV. Extrapolating the mesh, from 16 and 32 points, changes that by −0.02 eV. Extrapolating the basis, by runs with harder PAW files and cutoffs of up to 260 eV on a coarser mesh, and by a remainder that is fitted to higher cutoffs in small cells, changes it by −0.05 eV. An edge lies between the mesh's points, where the correction is interpolated. The numerical error is about ±0.06 eV, mostly from the basis.", "Spin–orbit coupling changes r²SCAN's gap by under 0.02 eV."]}, "run_times": {"this_property": ["G₀W₀@r²SCAN quasiparticle energies with their ground state, 4 runs (18 atoms): from 15 s (2 k-points, 616 bands, 100 eV screening cutoff) to 73 s (2 k-points, 1,229 bands, 165 eV screening cutoff) on 4 vCPUs (Intel Xeon), summing to 3.4 min.", "G₀W₀@r²SCAN quasiparticle energies with their ground state, 2 runs (18 atoms): 39 s (32 k-points, 616 bands, 100 eV screening cutoff) and 57 s (2 k-points, 2,349 bands, 260 eV screening cutoff) on 16 vCPUs (Intel Xeon).", "r²SCAN+rVV10 single point with band energies, 2 runs (18 atoms, 40 k-points): 16 s (bands at 8 k-points) and 16 s (bands at 2 k-points) on 4 vCPUs (Intel Xeon).", "r²SCAN single point (18 atoms, 40 k-points): 11 s on 4 vCPUs (AMD EPYC).", "r²SCAN single point (18 atoms, 168 k-points): 10 s on 16 vCPUs (AMD EPYC).", "r²SCAN single point with band energies (18 atoms, 40 k-points, bands at 110 k-points): 13 s on 16 vCPUs (AMD EPYC).", "r²SCAN single point with band energies (18 atoms, 40 k-points, bands at 39 k-points): 12 s on 4 vCPUs (AMD EPYC).", "r²SCAN+SOC single point with band energies (18 atoms, 40 k-points, with a search for the band edges over many further k-points): 27 s on 16 vCPUs (Intel Xeon).", "r²SCAN single point with band energies (18 atoms, 40 k-points, bands at 2 k-points): 10 s on 4 vCPUs (Intel Xeon).", "Together these used 57 vCPU-minutes."]}}